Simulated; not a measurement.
{"formula": "Mn4P6N12S", "space_group": "I-43m", "property": "Bader charges", "method": {"name": "r²SCAN, with Bader's analysis of the density", "program": "our DFT code", "known_error": "In our tests on over 100 crystals, our DFT code's and VASP's mean charges of an element differed by 0.01 e in the median, and by about 0.3 e at most, in perchlorates, where our DFT code's match a calculation with all the electrons."}, "notes": ["A Bader charge is not an oxidation state: in a salt it's usually smaller, and in an alloy it also counts how the atoms share the space.", "Our own script averages the atoms' charges, and gives any maximum of the density on a bond between two like atoms of a non-metal or metalloid to those atoms.", "The remaining notes are on the crystal's structure and ground state.", "r²SCAN can choose the wrong magnetic order, or give one to a crystal that really has none."], "caution": "The crystal's structure or ground state is in some doubt; see the notes after the results.", "values": {"mean_charges_e": {"Mn": 1.39, "P": 3.65, "N": -2.18, "S": -1.27}, "mean_basin_volumes_Å3": {"Mn": 12.4, "P": 3.4, "N": 15.4, "S": 31.7}}, "structure": {"cell": {"a": 8.31}, "sites": [["Mn", "8c", 0.1669, 0.1669, 0.1669], ["P", "12d", 0.25, 0.5, 0], ["N", "24g", 0.1424, 0.1424, 0.4182], ["S", "2a", 0, 0, 0]], "relaxed_in": "r²SCAN", "starting_structure": "a guess, made by putting other elements into another crystal's structure, and relaxing or resizing it with learned potentials"}, "ground_state": {"method": "r²SCAN", "program": "our DFT code", "energy_above_hull_meV_per_atom": 0, "magnetic_order": "antiferromagnetic"}, "notes_on_the_results": {"notes": ["The remaining notes are on the crystal's structure and ground state.", "Without a U, the gap in r²SCAN of a compound with moments on an open d shell can be several times too narrow."]}, "run_times": {"this_property": ["Our DFT code, r²SCAN single point with Bader charges (23 atoms, 192 k-points, spin-polarised): 48 s on 16 vCPUs (AMD EPYC)."]}}